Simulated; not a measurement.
{"formula": "Cs2FeVS4", "space_group": "Fddd", "property": "effective masses", "method": {"name": "r²SCAN+rVV10 without spin–orbit coupling or phonons, as the bare bands' conductivity masses, averaged over each edge's carriers at 300 K", "program": "The DFT code and BoltzTraP2 26.3.1", "known_error": "We have no test on magnets or on bands as narrow as its holes', whose masses depend strongly on the functional, and whose real carriers often hop as small polarons."}, "notes": ["A carrier's mass is the harmonic mean over directions.", "The distance to the next band is the least at one k-point, among the states within 0.1 eV of the edge.", "The moments are held in their order, which a real crystal may have lost at 300 K. Another order, even of nearly the same energy, can halve or double a heavy mass.", "Values are capped at 50 mₑ. A heavier mass is only rough, and the interpolation's noise can make it far too light.", "The remaining notes are on the crystal's structure and ground state.", "r²SCAN's large moments can open a gap in a chalcogenide or pnictide of Fe, Co or Ni that is really a metal, as FeSe is, though a real gap may also be over twice as wide.", "r²SCAN+rVV10 can choose the wrong magnetic order, or give one to a crystal that really has none."], "caution": "Some of these results are doubtful; see the notes after them.", "values": {"electron_mass_mₑ": 1.9, "electron_masses_by_direction_mₑ": {"along a": 0.65, "along c": "over 50", "along b": "over 50"}, "electron_density_of_states_mass_mₑ": 6.3, "effective_density_of_conduction_states_at_300_K_per_cm3": 3.9e+20, "distance_to_the_next_conduction_band_of_its_spin_eV": 0.0, "hole_mass_mₑ": 25, "hole_masses_by_direction_mₑ": {"along a": 8.6, "along c": "over 50", "along b": "over 50"}, "hole_density_of_states_mass_mₑ": 19, "effective_density_of_valence_states_at_300_K_per_cm3": 2e+21, "distance_to_the_next_valence_band_of_its_spin_eV": 0.0}, "structure": {"origin_choice": 2, "cell": {"a": 5.495, "b": 13.806, "c": 24.475}, "sites": [["Cs", "16g", 0.125, 0.125, 0.4488], ["Fe", "8a", 0.125, 0.125, 0.125], ["V", "8b", 0.125, 0.125, 0.625], ["S", "32h", 0.1156, 0.2842, 0.9255]], "relaxed_in": "r²SCAN+rVV10", "starting_structure": "a guess, made by putting other elements into another crystal's structure, and relaxing or resizing it with learned potentials"}, "ground_state": {"method": "r²SCAN+rVV10", "program": "dft", "energy_above_hull_meV_per_atom": 0, "magnetic_order": "antiferromagnetic", "kind_of_order_is_decided_in_this_method": false}, "notes_on_the_results": {"notes": ["Electrons: 0.65 mₑ along a, 400 along c and 1500 along b, with a harmonic mean of 1.95. Their density-of-states mass, with all bands and valleys, is 6.26 mₑ. Two bands of one spin meet at the edge, to within 5 meV.", "Holes: 8.55 mₑ along a, 1600 along c and 9700 along b, with a harmonic mean of 25.5. Their density-of-states mass, with all bands and valleys, is 18.6 mₑ. Two bands of one spin meet at the edge, to within 5 meV.", "The gap of these bands, 0.88 eV, is well under HSE06's, 1.96, but HSE06 can overstate the gaps of such compounds, so either may be the nearer.", "The magnetic cell is twice as large as the crystal's primitive cell. That folds the bands, so the next band can be the same one, brought from another wavevector.", "The remaining notes are on the crystal's structure and ground state.", "The magnetic order is undecided, since the lowest states are too close to rank with confidence."]}, "run_times": {"this_property": ["r²SCAN+rVV10 single point with band energies, 6 runs (32 atoms, 40 k-points, spin-polarised): from 31 s (bands at 2 k-points) to 11 min (bands at 320 k-points) on 16 vCPUs (Intel Xeon), summing to 29 min.", "BoltzTraP2, band interpolation and Boltzmann transport (32 atoms, 20 bands, 417 irreducible k-points): 5 s on 4 vCPUs (Intel Xeon).", "Together these used 7.8 vCPU-hours."]}}